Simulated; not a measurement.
{"reaction": "NbCp(CO)3 + HCl → NbHCpCl(CO)3", "what": "Oxidative addition in the gas: the metal inserts into the Cl–H bond of HCl.", "abbreviations": {"Cp": "cyclopentadienyl, C5H5"}, "about": "One reaction of two uncharged molecules in the gas. The first is a precursor for atomic layer or chemical vapour deposition, a fragment of one or the product of its earlier exchanges, and the other a co-reactant, etchant, by-product or radical that it may meet. Such reactions run where doses overlap, and are only analogues of those on a surface. The reaction was listed by rule, so the same pair may react faster in another way, and its molecules may never have been made. Each is taken as a monomer, though some, such as BH3 and many of Al's, dimerise. Formulas show which atoms are joined, and no multiple bonds.", "method": {"program": "PySCF 2.15.1, in Gaussian basis sets with density fitting. Elements beyond Kr have scalar-relativistic core potentials, and lighter ones no relativity.", "search": "The learned potential OrbMol-v2 searched each molecule's shapes, conformers and spins. It sought the path from random guesses with the bonds half made, and by drawing the free molecules together, and followed each saddle down on both sides. Isomers of one complex are taken to interconvert freely.", "structures": "The lowest few forms of each molecule and the lowest path's saddles were relaxed in ωB97X-D3(BJ), in def2-TZVP with def2-SVP on C and H. So were that path's intermediates, and the reactants' complex and the deepest one where the potential binds them by over 34 kJ/mol, in one whole spin. That functional also gave the harmonic vibrations (by finite differences), the dipoles, the Mayer bond orders and the Hirshfeld charges, whose free atoms are spherical, spin-restricted Hartree–Fock ones.", "energies": "Single points on those structures in def2-TZVPD, with no counterpoise correction. ωB97M-V is the main method, and each molecule has the spin that is lowest in it. Open shells are unrestricted, and so is a singlet saddle, pair's complex or molecule with a partly filled d shell, where ωB97X-D3(BJ) finds that lower. Those states were tested for stability only in that functional, from which the others start. The d⁰ molecules of Cr, Ru and Os were tested too, unless a doubt says otherwise, but are taken as open shells only where all four functionals prefer that by 8 kJ/mol or more, since exact exchange favours it. Other singlet molecules are restricted and untested. r²SCAN has no exact exchange, and usually puts barriers too low. Spin–orbit coupling is left out, but for the levels of free O, OH and halogen atoms, which are from separate first-order PBE0 runs in our DFT code.", "thermal_terms": "Ideal gases at 1 bar, of rigid rotors with unscaled harmonic vibrations, each in one conformer. The entropy of modes under about 100 cm⁻¹ is damped by Grimme's formula. All the methods share these terms.", "rates": "Transition-state theory from the free reactants over each saddle, with Eckart's tunnelling. That is in series with their meeting, as hard spheres 5 Å across, and with the products' parting, by detailed balance with such a meeting (or for a single product, with its falling apart at kT/h). They're forward rates, in the limit of high pressure, with any complex in a steady state. An error of 10 kJ/mol changes one eightfold at 300 °C. The shared entropies' error can be tenfold too, and isn't in the spread."}, "known_errors": ["Against measurements on small molecules, ωB97M-V missed three of our five marks. Its reaction enthalpies are off by 7 kJ/mol on average (8%) in 27 cases with no transition metal, which passed, and by 20 (24%) in 14 with one, which missed. Its 16 rates of abstraction are off threefold on average, which passed. Its 12 other rates are off twentyfold, and their changes between like cases by 106%, which missed. The worst are its only two of transition metals: Ti(NMe2)4 with NH3 is ten million times too slow, for no known reason, and Fe(CO)4 with H2, which changes spin, 20,000 times too fast. Its 20 activation energies are off by 7 kJ/mol (42%), which missed. In that order CCSD(T), which lacks that Ti case, is off by 6%, 16%, elevenfold, eightfold and 21%. Four more cases have no calculated rate. Nearly all the rates are of silanes and germanes, and none is of Mo, W, Ru, Rh or Ir, nor of an exchange between centres, a silylation, an addition to an oxo or a transfer of O.", "In 47 random cases with a rate, most of them small, a separate search from other random starts gave one over ten times higher in 1 (2%), by 300,000 times, and over ten times lower in 2.", "DFT refines only the potential's lowest saddle for a stage, unless that fails. "], "molecules": {"NbCp(CO)3": {"spin": "singlet", "other_spins_over_it_kJ_mol": {"triplet": {"ωB97M-V": 7.8, "PW6B95-D3(BJ)": 19.2, "PBE0-D3(BJ)": 12.1, "r²SCAN-D4": 11.9}}, "charges_e": ["Nb +0.40"], "dipole_D": 3.95, "symmetry_number": 1}, "HCl": {"spin": "singlet", "reacting_bonds": ["Cl–H 1.28 Å, order 0.99"], "charges_e": ["Cl -0.13"], "dipole_D": 1.26, "symmetry_number": 1}, "NbHCpCl(CO)3": {"spin": "singlet", "reacting_bonds": ["Nb–Cl 2.50 Å, order 0.88", "Nb–H 1.79 Å, order 0.79"], "charges_e": ["Nb +0.38"], "dipole_D": 5.11, "symmetry_number": 1}}, "the_parted_bond_in_the_product": "Cl–H 2.81 Å, order 0.00", "reaction_enthalpy_at_298_K_kJ_mol": {"ωB97M-V": -177.7, "PW6B95-D3(BJ)": -160.5, "PBE0-D3(BJ)": -156.2, "r²SCAN-D4": -153.1, "range": "24.6 kJ/mol, 15% of their mean size", "signs": "agree"}, "of_which_zero_point_kJ_mol": 6.2, "reaction_entropy_at_298_K_J_mol_K": -147.5, "ωB97M-V_reaction_free_energy_at_1_bar_kJ_mol": {"100 °C": -122.4, "200 °C": -107.5, "300 °C": -92.6, "400 °C": -77.8}, "paths": [{"whole_spin": "singlet", "tries": 80, "path": "The lowest found. A lower one may exist.", "stages": [{"no_barrier": "On the potential the free reactants can fall together into the product with no barrier. ωB97X-D3(BJ) single points at 21 places on that approach, from +35 to -131 kJ/mol over those molecules in their lowest spins, show none over 4 kJ/mol, though one between two of them wouldn't show, and that functional and basis tend to bind more than ωB97M-V does."}], "lowest_complexes_found": [{"what": "the reactants' complex", "enthalpy_over_the_free_reactants_at_298_K_kJ_mol": {"ωB97M-V": -49.5, "PW6B95-D3(BJ)": -52.4, "PBE0-D3(BJ)": -54.1, "r²SCAN-D4": -56.1, "range": "6.6 kJ/mol, 12% of their mean size", "signs": "agree"}, "entropy_at_298_K_J_mol_K": -130.7, "parting": ["Cl–H 1.29 Å, order 0.94"], "forming": ["Nb–Cl 2.67 Å, order 0.40", "Nb–H 3.28 Å, order 0.00"], "charge_on_the_first_reactants_atoms_e": -0.2}]}], "rates": {"no_saddle": "The methods enter only by the reaction's free energy, so their agreement says nothing of the rate's error.", "°C": [100, 200, 300, 400], "log10_rate_constant_cm3_per_molecule_and_s": {"hard spheres": [-9.4, -9.4, -9.3, -9.3]}, "ωB97M-V_log10_chance_per_collision": [0.0, 0.0, 0.0, 0.0], "ωB97M-V_limited_at_300_°C_by": "the reactants' meeting, so this is only a ceiling, and the need to line up can make the real rate far lower"}, "doubts": ["A single product has to lose its energy in collisions, so at a reactor's low pressure the rate can be far lower, or the product may fall apart in another way."], "run_times": ["search over shapes, conformers and spins, with the learned potential OrbMol-v2, 3 runs (2 to 19 atoms): 10 to 246 s each on 4 vCPUs (AMD EPYC).", "ωB97X-D3(BJ) relaxations and vibrations, and single points in four functionals, in PySCF, 2 runs (17 to 19 atoms): 3,258 to 7,930 s each on 16 vCPUs (AMD EPYC).", "ωB97X-D3(BJ) relaxations and vibrations, and single points in four functionals, in PySCF (2 atoms): 8 s on 4 vCPUs (AMD EPYC).", "search for a reaction's path, with the learned potential OrbMol-v2 (19 atoms): 508 s on 16 vCPUs (AMD EPYC).", "ωB97X-D3(BJ) single points along a path, in PySCF (19 atoms): 1,131 s on 16 vCPUs (AMD EPYC).", "ωB97X-D3(BJ) relaxation of a complex, its vibrations, and single points in four functionals, in PySCF (19 atoms): 2,095 s on 16 vCPUs (AMD EPYC)."]}